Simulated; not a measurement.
{"series": "The size of Cr on a site of Hf in crystals with a gap, at the charge 0", "what_changes": "the host", "about": "These values are gathered from the members' own records, and the series may have further members that aren't given here. A pair of members is compared in the methods that have both. The methods disagree on it if two put it in opposite orders, each by more than any stated margin, and it's otherwise too close to tell if one is within that margin. Signs are counted likewise. A percentage is null where the mean size is within the margin. Agreement between methods doesn't show that they're right.", "quantities": [{"quantity": "the relaxation volume, in Å³", "methods_and_checks": ["Plane-wave PAW DFT, from supercells' stresses, with each method on its own lattice. Against measurements, and as a share of their mean size, HSE06 missed the volumes of 12 dopants in Si, Ge, GaAs and diamond by 20% on average, the pressure shifts of 16 levels in Si, Ge, GaAs and InP by 19%, and the traceless dipoles of 6 defects in Si and diamond by 26%, with every clear sign right. Most of those levels' shifts are largely the band's own. No other host was checked, and so no oxide or nitride."], "members": [{"member": "monoclinic HfO2", "HSE06": -4.3, "DD-r²SCAN": -3.8, "r²SCAN": -3.7}, {"member": "polar Hf0.5Zr0.5O2 with its cations ordered", "HSE06": -2.7, "DD-r²SCAN": -2.9, "r²SCAN": -2.7}], "agreement": {"margin": 0.7, "all methods": {"on_each_member's_sign": {"agree": 2, "disagree": 0}, "on_each_pair's_order": {"agree": 1, "disagree": 0}}, "DD-r²SCAN against HSE06": {"on_each_member's_sign": {"agree": 2, "disagree": 0}, "on_each_pair's_order": {"agree": 1, "disagree": 0}, "mean_difference": 0.15, "mean_absolute_difference_as_percent_of_the_mean_size": 10.0, "mean_absolute_difference_in_changes_between_members_as_percent_of_their_mean_size": 43.7}, "r²SCAN against HSE06": {"on_each_member's_sign": {"agree": 2, "disagree": 0}, "on_each_pair's_order": {"agree": 1, "disagree": 0}, "mean_difference": 0.3, "mean_absolute_difference_as_percent_of_the_mean_size": 8.6, "mean_absolute_difference_in_changes_between_members_as_percent_of_their_mean_size": 37.5}}}]}